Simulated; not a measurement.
{"what": "One Ar atom of 25 eV hits hydroxylated monoclinic HfO₂(-111), with 2.3 terminal OH and 2.3 bridging OH per nm², after 3.1 exchanges per nm² of OH for Cl, along the normal, as an ion from a plasma would", "aimed_at": "point 1 of an evenly scattered sequence", "series": "Other records change one of the energy, the projectile, the angle, the aim and the surface.", "method": "Born–Oppenheimer dynamics on r²SCAN forces from plane-wave PAW DFT in VASP, at a cutoff of 400 eV, with the PAW files H_GW, O_GW_new, Hf_sv_GW, Cl_h and Ar_GW, the Γ point, Gaussian smearing of 0.08 eV and no dipole correction. Our script moved the atoms by velocity Verlet, with a varying time step. The slab was relaxed in r²SCAN, to forces of 0.04 eV/Å, and starts at rest, with no thermal or zero-point motion. The Ar arrives as a neutral atom with 25 eV far from the surface, and stands for an ion that has been neutralised on its way in. The atoms at the slab's back are on weak springs, with friction and a mass of at least 16 daltons, so that they take up the shock as a deep solid would. Atoms over 4.6 Å to the side of the first contact have a weaker friction, which takes up what would have spread sideways, unless the projectile has touched them or they're off their sites. Spin-polarised states are tried as atoms come loose. They're also tried every 70 steps while a bond is broken. If a trial's state is lower, and the atom or group that gains the moment is loose, that gets the difference back as motion, having been pulled back by too high a state. Otherwise the difference is lost. Whatever comes clear of the slab is taken out of the cell, and its energy is corrected for the rest of its way by calculating it and the slab apart. The run ends 60 fs after the last atom had 1 eV or was on its way out, or at a limit of time or steps. It goes on for up to 510 fs after the hardest collision while a halogen, or a projectile heavier than He, is driven in and most of the energy is potential, since it may then rebound. If a bond has changed, an atom other than H is over 2 Å from its place, or the slab has gained or lost an atom, it's then relaxed with its back held, which is a sudden quench.", "surface": "The slab was cut from the bulk crystal, with 3 trilayers, of which the lowest is held. Water was split on it, at places that were sought with the learned potential PET-MAD and ranked in r²SCAN+rVV10. Its back has the same ending, which is held too. A terminal OH can lean over to bridge two Hf at almost no change of energy, so an adsorbate can move it. On the like face of ZrO₂ every OH is bridging. The modified layer is the lowest of 5,611 structures that a search on learned potentials tried, of which r²SCAN+rVV10 in our DFT code relaxed and ranked the best. It needn't be the form that a plasma leaves. For this impact it was thickened by 3.2 Å of its crystal. The cell is Hf₄₈Cl₄O₉₈H₈, over 131 Å², and 14.2 Å thick. Here only 39 atoms count as its back, and the rest are free. Before the impact, as judged by distance, 4 of the cell's 4 Cl atoms are already bonded to the host.", "known_errors": "This is one trajectory, and no yield or mean. The first collision changes smoothly with the aim and the energy, but what leaves and what damage stays can change wholly with a shift of a few tenths of an Å, as a real surface's vibrations would bring. The surface is undamaged, where one under a plasma is soon disordered. The electrons stay in their ground state, so an ion's neutralisation energy and any heating of the electrons are left out. Along the part of its path that lies no more than 1 Å outside the slab, Lindhard and Scharff's formula puts the projectile's loss to them at 2.0 eV (8% of its energy), which is only a rough guide for so slow an atom, and ignores the slab's gap, which should lessen it. The usual cells' sizes and frictions were tested with the learned potential NEP89 and a ZBL repulsion, on 780 impacts of Ar at 25 to 75 eV on 13 surfaces, against cells of about 800 to 1,500 atoms, which for the amorphous ones were wider but no deeper. The projectile's fate was the same in 97%, and the energy that it kept differed by a mean 0.4% of the impact's. Where either cell lost an atom off its top, both lost as many in about 70%. The counts of broken bonds differed by 28% of their mean. This sort of impact hasn't been checked against measurements.", "depths": "Depths count down from the host's top, which is the highest atom of its own elements in the slab at rest, outside any loose molecule, and are negative above that. Bonds are judged by distance.", "first_atoms_near_the_line_of_flight_in_r²SCAN": [{"atom": "Hf", "depth_Å": 1.37, "off_the_line_by_Å": 0.33, "bonded_to": "6 O", "its_shortest_bond_Å": 1.97, "Bader_charge_e": 2.6}, {"atom": "O", "depth_Å": 0.9, "off_the_line_by_Å": 1.66, "bonded_to": "3 Hf", "its_shortest_bond_Å": 2.04, "Bader_charge_e": -1.31}, {"atom": "O", "depth_Å": 3.29, "off_the_line_by_Å": 0.71, "bonded_to": "3 Hf", "its_shortest_bond_Å": 1.97, "Bader_charge_e": -1.27}, {"atom": "Hf", "depth_Å": 4.16, "off_the_line_by_Å": 1.73, "bonded_to": "7 O", "its_shortest_bond_Å": 2.04, "Bader_charge_e": 2.65}], "outcome_in_r²SCAN": "The Ar is reflected, and keeps 11.67 eV (46.7% of its energy). Nothing else leaves within 262 fs. No bond is left broken or new.", "the_trajectory_in_r²SCAN": {"fs": 262, "steps": 180, "the_projectile's_greatest_depth_Å": -0.11, "its_closest_approaches_Å": {"Cl": 3.14, "H": 2.96, "Hf": 1.58, "O": 2.07}, "what_came_clear": [{"what": "Ar", "through": "the top", "clear_after_fs": 92, "kinetic_energy_far_away_eV": 11.67, "degrees_from_the_normal": 19, "turned_by_degrees": 161, "cost_of_the_rest_of_its_way_when_taken_out_eV": 0.01}], "greatest_kinetic_energy_of_one_of_the_slab's_atoms_eV": {"O": {"in_the_trajectory": 0.8, "from_a_head-on_collision_of_two_free_atoms": 20.42}, "Hf": {"in_the_trajectory": 9.77, "from_a_head-on_collision_of_two_free_atoms": 14.94}, "H": {"in_the_trajectory": 0.07, "from_a_head-on_collision_of_two_free_atoms": 2.4}, "Cl": {"in_the_trajectory": 0.19, "from_a_head-on_collision_of_two_free_atoms": 24.91}}, "where_the_energy_is_at_the_end_eV": {"the_motion_of_all_that_left": 11.67, "the_motion_of_all_that_stayed": 5.8, "potential_energy": 5.6, "taken_up_by_friction": 2.41, "lost_by_the_total's_error": -0.48}, "some_steps": {"columns": ["fs", "the projectile's depth, Å", "its kinetic energy, eV", "its nearest atom, Å", "the slab's kinetic energy, eV", "the potential energy, eV"], "rows": [[1.2, -3.02, 25.04, "H 3.75", 0.0, -0.03], [7.1, -2.37, 25.07, "H 3.40", 0.0, -0.07], [13.0, -1.72, 25.06, "Hf 3.10", 0.0, -0.05], [18.9, -1.07, 24.34, "Hf 2.46", 0.01, 0.64], [24.9, -0.46, 17.34, "Hf 1.86", 0.2, 7.39], [30.1, -0.12, 1.62, "Hf 1.58", 2.92, 20.58], [38.0, -0.35, 9.01, "Hf 2.05", 10.85, 5.1], [47.0, -0.96, 11.48, "O 2.83", 9.32, 4.26], [56.0, -1.59, 11.58, "H 2.97", 7.07, 6.42], [65.0, -2.22, 11.6, "H 3.05", 5.31, 8.15], [83.0, -3.5, 11.67, "H 3.53", 5.28, 8.12], [92.0, -4.14, 11.68, "H 3.96", 4.54, 8.87], [132.5, null, null, null, 5.87, 7.38], [254.0, null, null, null, 5.81, 5.72]]}}, "the_hardest_collision": {"about": "The step with the greatest force on the projectile, before anything had left. Its potential energy counts from the slab at rest and the projectile far away, and is a single point in each method on r²SCAN's structures.", "fs": 30.1, "depth_Å": -0.12, "nearest_atom": "Hf", "distance_Å": 1.58, "r²SCAN_force_eV_per_Å": 73.1, "the_projectile's_kinetic_energy_eV": 1.62, "potential_energy_eV": {"r²SCAN": 20.58, "r²SCAN+rVV10": 20.37, "PBEsol": 19.84, "RPBE": 21.39}, "the_methods'_spread": "1.55 eV, which is 6% of the impact's energy"}, "starting_structure": {"about": "36 atoms at and beneath the first contact, relaxed in r²SCAN. All places are in Cartesian Å, with x and y from the aim, and z from the host's top. The line of flight crosses x = y = 0 at z = 2.83.", "cell": [[11.87, 0.0, 0.0], [-4.945, 11.033, 0.0], [0.0, 0.0, 28.2]], "r²SCAN_gap_on_these_k-points_eV": 4.37, "atoms": ["Cl -1.74 3.20 0.85", "Cl 3.62 -0.39 0.83", "Cl -2.62 -4.03 0.82", "H 2.17 2.07 0.77", "H -4.11 -1.61 0.75", "Cl 1.59 -4.65 0.57", "O 2.19 2.67 0.00", "O -4.08 -1.00 -0.01", "O -1.17 -1.82 -0.62", "O -0.34 1.63 -0.90", "Hf 0.52 3.63 -0.96", "Hf -0.19 -3.69 -0.97", "O -4.31 1.57 -0.99", "O 1.27 -2.11 -1.02", "Hf 0.06 -0.32 -1.37", "Hf -2.40 2.14 -1.41", "Hf 3.18 -1.53 -1.43", "O 2.02 0.27 -1.61", "Hf 3.31 1.85 -1.65", "Hf -2.97 -1.82 -1.66", "O -2.06 0.15 -2.05", "O -1.17 3.71 -2.26", "O -1.84 -3.63 -2.26", "O 4.44 0.03 -2.26", "O 0.93 -4.48 -2.47", "O 1.59 2.93 -2.53", "O 0.00 -0.71 -3.29", "O -2.84 2.10 -3.61", "O 2.77 -1.59 -3.62", "O -2.72 -1.73 -3.82", "Hf -1.71 0.24 -4.16", "O -0.42 1.81 -4.34", "Hf 1.52 2.43 -4.53", "O -0.25 -3.14 -4.64", "Hf 1.01 -1.55 -4.87", "O 1.99 0.43 -5.18"]}, "run_times": ["r²SCAN relaxation in VASP (158 atoms): 2,559 s on 32 vCPUs (AMD EPYC).", "single points of a free atom or molecule in VASP, in several spin states (r²SCAN) (1 atoms): 32 s on 16 vCPUs (AMD EPYC).", "a leg of a r²SCAN trajectory in VASP, 2 runs (159 atoms): 7,241 to 7,305 s each on 32 vCPUs (AMD EPYC).", "single points in VASP (r²SCAN, r²SCAN+rVV10, PBEsol, RPBE), 2 runs (158 to 159 atoms): 489 to 769 s each on 32 vCPUs (AMD EPYC).", "single points of a free atom or molecule in VASP, in several spin states (r²SCAN, r²SCAN+rVV10, PBEsol, RPBE) (1 atoms): 54 s on 16 vCPUs (AMD EPYC).", "r²SCAN relaxation in VASP, after an impact (158 atoms): 4,342 s on 32 vCPUs (Intel Xeon).", "r²SCAN single point in VASP, with Bader's charges by critic2 (158 atoms): 491 s on 32 vCPUs (AMD EPYC)."]}